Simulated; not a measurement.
{"series": "On bare MgO(100), MF₄ hands one F to one Mg atom, while the rest of it bonds to an O atom", "what_changes": "the central atom M", "about": "These values are gathered from the members' own records, and the series may have further members that aren't given here. A pair of members is compared in the methods that have both. The methods disagree on it if two put it in opposite orders, each by more than any stated margin, and it's otherwise too close to tell if one is within that margin. Signs are counted likewise. A percentage is null where the mean size is within the margin. Agreement between methods doesn't show that they're right.", "quantities": [{"quantity": "the barrier from the lowest earlier minimum on the surface to the saddle, in eV", "methods_and_checks": ["A model of a step in thermal atomic layer etching. Materials and reagents are varied systematically, so this pair needn't be a known or workable etch. A star marks what is bound to the surface. Each gas is the one written molecule, though some would condense or form dimers, as those of Al and Ga do strongly. Plane-wave PAW DFT on slabs in the DFT code, with no zero-point terms. A learned potential proposed the structures, r²SCAN+rVV10 converged them, and any other method is a single point on those. This sort of step hasn't been checked against measurements on surfaces. RPBE has no dispersion term, so can put a state that dispersion binds, as it does a large adsorbed molecule, far too high. The methods' agreement is therefore also counted without it. A search with twice the effort and another seed led DFT to a highest saddle or a product over 0.1 eV lower in 8 of 28 repeated cases (by up to 1.19 eV), and to another sort of outcome in 3. On bare oxides alone, it found a lower one in 4 of 7. Products in which the halogen has also taken the site of one of the surface's O weren't sought, so the series leave out the few that turned up. "], "members": [{"member": "C", "note": "O* + CF₄ → O–CF₃* + F*. C goes to a bridging O of the same Mg atom.", "r²SCAN+rVV10": 2.26, "HSE06-D3(BJ)": 2.61, "rev-vdW-DF2": 2.16, "RPBE": 2.58, "ωB97M-V": 2.56}, {"member": "Ge", "note": "O* + GeF₄ → O–GeF₃* + F*. Ge goes to a bridging O that isn't bonded to that Mg atom. The Ge–O bond forms before the path's start. A rough scan in DFT found no higher saddle on the way into that adduct. DFT also followed a path whose top lies 1.39 eV lower. Its path's highest saddle is another motion's."}, {"member": "S", "note": "O* + SF₄ → O–SF₃* + F*. S goes to a bridging O of the same Mg atom. The S–O bond forms before the path's start. A rough scan in DFT found no higher saddle on the way into that adduct.", "r²SCAN+rVV10": 0.59, "HSE06-D3(BJ)": 0.57, "rev-vdW-DF2": 0.62, "RPBE": 0.53, "ωB97M-V": 0.51}, {"member": "Si", "note": "O* + SiF₄ → O–SiF₃* + F*. Si goes to a bridging O of the same Mg atom. The Si–O bond is already made at the path's start, so its saddle is only a later part's, and an earlier one may lie higher. DFT also followed a path whose top lies 0.15 eV lower. Its path's highest saddle is another motion's."}, {"member": "Ti", "note": "O* + TiF₄ → O–TiF₃* + F*. Ti goes to a bridging O of the same Mg atom. The Ti–O bond is already made at the path's start, and its forming may have a barrier. Its path's highest saddle is another motion's."}], "agreement": {"margin": 0.03, "all methods but RPBE": {"on_each_member's_sign": {"agree": 2, "disagree": 0}, "on_each_pair's_order": {"agree": 1, "disagree": 0}}, "all methods": {"on_each_member's_sign": {"agree": 2, "disagree": 0}, "on_each_pair's_order": {"agree": 1, "disagree": 0}}, "HSE06-D3(BJ) against r²SCAN+rVV10": {"on_each_member's_sign": {"agree": 2, "disagree": 0}, "on_each_pair's_order": {"agree": 1, "disagree": 0}, "mean_difference": 0.165, "mean_absolute_difference_as_percent_of_the_mean_size": 13.0, "mean_absolute_difference_in_changes_between_members_as_percent_of_their_mean_size": 22.2}, "rev-vdW-DF2 against r²SCAN+rVV10": {"on_each_member's_sign": {"agree": 2, "disagree": 0}, "on_each_pair's_order": {"agree": 1, "disagree": 0}, "mean_difference": -0.035, "mean_absolute_difference_as_percent_of_the_mean_size": 4.6, "mean_absolute_difference_in_changes_between_members_as_percent_of_their_mean_size": 7.8}, "ωB97M-V against r²SCAN+rVV10": {"on_each_member's_sign": {"agree": 2, "disagree": 0}, "on_each_pair's_order": {"agree": 1, "disagree": 0}, "mean_difference": 0.11, "mean_absolute_difference_as_percent_of_the_mean_size": 13.3, "mean_absolute_difference_in_changes_between_members_as_percent_of_their_mean_size": 22.8}, "RPBE against r²SCAN+rVV10": {"on_each_member's_sign": {"agree": 2, "disagree": 0}, "on_each_pair's_order": {"agree": 1, "disagree": 0}, "mean_difference": 0.13, "mean_absolute_difference_as_percent_of_the_mean_size": 13.3, "mean_absolute_difference_in_changes_between_members_as_percent_of_their_mean_size": 22.8}}}, {"quantity": "the largest rise on the whole way from the reactants to the products, any desorption included, in eV", "methods_and_checks": ["A model of a step in thermal atomic layer etching. Materials and reagents are varied systematically, so this pair needn't be a known or workable etch. A star marks what is bound to the surface. Each gas is the one written molecule, though some would condense or form dimers, as those of Al and Ga do strongly. Plane-wave PAW DFT on slabs in the DFT code, with no zero-point terms. A learned potential proposed the structures, r²SCAN+rVV10 converged them, and any other method is a single point on those. This sort of step hasn't been checked against measurements on surfaces. RPBE has no dispersion term, so can put a state that dispersion binds, as it does a large adsorbed molecule, far too high. The methods' agreement is therefore also counted without it. A search with twice the effort and another seed led DFT to a highest saddle or a product over 0.1 eV lower in 8 of 28 repeated cases (by up to 1.19 eV), and to another sort of outcome in 3. On bare oxides alone, it found a lower one in 4 of 7. Products in which the halogen has also taken the site of one of the surface's O weren't sought, so the series leave out the few that turned up. "], "members": [{"member": "C", "note": "O* + CF₄ → O–CF₃* + F*. C goes to a bridging O of the same Mg atom.", "r²SCAN+rVV10": 2.26, "HSE06-D3(BJ)": 2.61, "rev-vdW-DF2": 2.16, "RPBE": 2.75, "ωB97M-V": 2.56}, {"member": "Ge", "note": "O* + GeF₄ → O–GeF₃* + F*. Ge goes to a bridging O that isn't bonded to that Mg atom. The Ge–O bond forms before the path's start. A rough scan in DFT found no higher saddle on the way into that adduct. DFT also followed a path whose top lies 1.39 eV lower. Its path's highest saddle is another motion's."}, {"member": "S", "note": "O* + SF₄ → O–SF₃* + F*. S goes to a bridging O of the same Mg atom. The S–O bond forms before the path's start. A rough scan in DFT found no higher saddle on the way into that adduct.", "r²SCAN+rVV10": 0.59, "HSE06-D3(BJ)": 0.57, "rev-vdW-DF2": 0.62, "RPBE": 0.53, "ωB97M-V": 0.51}, {"member": "Si", "note": "O* + SiF₄ → O–SiF₃* + F*. Si goes to a bridging O of the same Mg atom. The Si–O bond is already made at the path's start, so its saddle is only a later part's, and an earlier one may lie higher. DFT also followed a path whose top lies 0.15 eV lower. Its path's highest saddle is another motion's."}, {"member": "Ti", "note": "O* + TiF₄ → O–TiF₃* + F*. Ti goes to a bridging O of the same Mg atom. The Ti–O bond is already made at the path's start, and its forming may have a barrier. Its path's highest saddle is another motion's."}], "agreement": {"margin": 0.03, "all methods but RPBE": {"on_each_member's_sign": {"agree": 2, "disagree": 0}, "on_each_pair's_order": {"agree": 1, "disagree": 0}}, "all methods": {"on_each_member's_sign": {"agree": 2, "disagree": 0}, "on_each_pair's_order": {"agree": 1, "disagree": 0}}, "HSE06-D3(BJ) against r²SCAN+rVV10": {"on_each_member's_sign": {"agree": 2, "disagree": 0}, "on_each_pair's_order": {"agree": 1, "disagree": 0}, "mean_difference": 0.165, "mean_absolute_difference_as_percent_of_the_mean_size": 13.0, "mean_absolute_difference_in_changes_between_members_as_percent_of_their_mean_size": 22.2}, "rev-vdW-DF2 against r²SCAN+rVV10": {"on_each_member's_sign": {"agree": 2, "disagree": 0}, "on_each_pair's_order": {"agree": 1, "disagree": 0}, "mean_difference": -0.035, "mean_absolute_difference_as_percent_of_the_mean_size": 4.6, "mean_absolute_difference_in_changes_between_members_as_percent_of_their_mean_size": 7.8}, "ωB97M-V against r²SCAN+rVV10": {"on_each_member's_sign": {"agree": 2, "disagree": 0}, "on_each_pair's_order": {"agree": 1, "disagree": 0}, "mean_difference": 0.11, "mean_absolute_difference_as_percent_of_the_mean_size": 13.3, "mean_absolute_difference_in_changes_between_members_as_percent_of_their_mean_size": 22.8}, "RPBE against r²SCAN+rVV10": {"on_each_member's_sign": {"agree": 2, "disagree": 0}, "on_each_pair's_order": {"agree": 1, "disagree": 0}, "mean_difference": 0.215, "mean_absolute_difference_as_percent_of_the_mean_size": 19.3, "mean_absolute_difference_in_changes_between_members_as_percent_of_their_mean_size": 32.9}}}, {"quantity": "the saddle's energy from the gas, in eV", "methods_and_checks": ["A model of a step in thermal atomic layer etching. Materials and reagents are varied systematically, so this pair needn't be a known or workable etch. A star marks what is bound to the surface. Each gas is the one written molecule, though some would condense or form dimers, as those of Al and Ga do strongly. Plane-wave PAW DFT on slabs in the DFT code, with no zero-point terms. A learned potential proposed the structures, r²SCAN+rVV10 converged them, and any other method is a single point on those. This sort of step hasn't been checked against measurements on surfaces. RPBE has no dispersion term, so can put a state that dispersion binds, as it does a large adsorbed molecule, far too high. The methods' agreement is therefore also counted without it. A search with twice the effort and another seed led DFT to a highest saddle or a product over 0.1 eV lower in 8 of 28 repeated cases (by up to 1.19 eV), and to another sort of outcome in 3. On bare oxides alone, it found a lower one in 4 of 7. Products in which the halogen has also taken the site of one of the surface's O weren't sought, so the series leave out the few that turned up. "], "members": [{"member": "C", "note": "O* + CF₄ → O–CF₃* + F*. C goes to a bridging O of the same Mg atom.", "r²SCAN+rVV10": 1.98, "HSE06-D3(BJ)": 2.38, "rev-vdW-DF2": 2.0, "RPBE": 2.75, "ωB97M-V": 2.3}, {"member": "Ge", "note": "O* + GeF₄ → O–GeF₃* + F*. Ge goes to a bridging O that isn't bonded to that Mg atom. The Ge–O bond forms before the path's start. A rough scan in DFT found no higher saddle on the way into that adduct. DFT also followed a path whose top lies 1.39 eV lower. Its path's highest saddle is another motion's."}, {"member": "S", "note": "O* + SF₄ → O–SF₃* + F*. S goes to a bridging O of the same Mg atom. The S–O bond forms before the path's start. A rough scan in DFT found no higher saddle on the way into that adduct.", "r²SCAN+rVV10": -0.86, "HSE06-D3(BJ)": -0.77, "rev-vdW-DF2": -0.6, "RPBE": 0.16, "ωB97M-V": -0.67}, {"member": "Si", "note": "O* + SiF₄ → O–SiF₃* + F*. Si goes to a bridging O of the same Mg atom. The Si–O bond is already made at the path's start, so its saddle is only a later part's, and an earlier one may lie higher. DFT also followed a path whose top lies 0.15 eV lower. Its path's highest saddle is another motion's."}, {"member": "Ti", "note": "O* + TiF₄ → O–TiF₃* + F*. Ti goes to a bridging O of the same Mg atom. The Ti–O bond is already made at the path's start, and its forming may have a barrier. Its path's highest saddle is another motion's."}], "agreement": {"margin": 0.03, "all methods but RPBE": {"on_each_member's_sign": {"agree": 2, "disagree": 0}, "on_each_pair's_order": {"agree": 1, "disagree": 0}}, "all methods": {"on_each_member's_sign": {"agree": 1, "disagree": 1}, "on_each_pair's_order": {"agree": 1, "disagree": 0}}, "HSE06-D3(BJ) against r²SCAN+rVV10": {"on_each_member's_sign": {"agree": 2, "disagree": 0}, "on_each_pair's_order": {"agree": 1, "disagree": 0}, "mean_difference": 0.245, "mean_absolute_difference_as_percent_of_the_mean_size": 17.3, "mean_absolute_difference_in_changes_between_members_as_percent_of_their_mean_size": 10.9}, "rev-vdW-DF2 against r²SCAN+rVV10": {"on_each_member's_sign": {"agree": 2, "disagree": 0}, "on_each_pair's_order": {"agree": 1, "disagree": 0}, "mean_difference": 0.14, "mean_absolute_difference_as_percent_of_the_mean_size": 9.9, "mean_absolute_difference_in_changes_between_members_as_percent_of_their_mean_size": 8.5}, "ωB97M-V against r²SCAN+rVV10": {"on_each_member's_sign": {"agree": 2, "disagree": 0}, "on_each_pair's_order": {"agree": 1, "disagree": 0}, "mean_difference": 0.255, "mean_absolute_difference_as_percent_of_the_mean_size": 18.0, "mean_absolute_difference_in_changes_between_members_as_percent_of_their_mean_size": 4.6}, "RPBE against r²SCAN+rVV10": {"on_each_member's_sign": {"agree": 1, "disagree": 1}, "on_each_pair's_order": {"agree": 1, "disagree": 0}, "mean_difference": 0.895, "mean_absolute_difference_as_percent_of_the_mean_size": 63.0, "mean_absolute_difference_in_changes_between_members_as_percent_of_their_mean_size": 8.8}}}, {"quantity": "the adsorption energy, in eV", "methods_and_checks": ["A model of a step in thermal atomic layer etching. Materials and reagents are varied systematically, so this pair needn't be a known or workable etch. A star marks what is bound to the surface. Each gas is the one written molecule, though some would condense or form dimers, as those of Al and Ga do strongly. Plane-wave PAW DFT on slabs in the DFT code, with no zero-point terms. A learned potential proposed the structures, r²SCAN+rVV10 converged them, and any other method is a single point on those. This sort of step hasn't been checked against measurements on surfaces. RPBE has no dispersion term, so can put a state that dispersion binds, as it does a large adsorbed molecule, far too high. The methods' agreement is therefore also counted without it. A search with twice the effort and another seed led DFT to a highest saddle or a product over 0.1 eV lower in 8 of 28 repeated cases (by up to 1.19 eV), and to another sort of outcome in 3. On bare oxides alone, it found a lower one in 4 of 7. Products in which the halogen has also taken the site of one of the surface's O weren't sought, so the series leave out the few that turned up. "], "members": [{"member": "C", "note": "O* + CF₄ → O–CF₃* + F*.", "r²SCAN+rVV10": -0.27, "HSE06-D3(BJ)": -0.23, "rev-vdW-DF2": -0.16, "RPBE": 0.17, "ωB97M-V": -0.26}, {"member": "Ge", "note": "O* + GeF₄ → O–GeF₃* + F*. The gas is bound as an adduct, by its Ge to the surface's O. Its own record lists a doubt.", "r²SCAN+rVV10": -2.47, "HSE06-D3(BJ)": -2.46, "rev-vdW-DF2": -2.02, "RPBE": -1.13, "ωB97M-V": -2.34}, {"member": "S", "note": "O* + SF₄ → O–SF₃* + F*. The gas is bound as an adduct, by its S to the surface's O.", "r²SCAN+rVV10": -1.45, "HSE06-D3(BJ)": -1.34, "rev-vdW-DF2": -1.22, "RPBE": -0.37, "ωB97M-V": -1.18}, {"member": "Si", "note": "O* + SiF₄ → O–SiF₃* + F*. The gas is bound as an adduct, by its Si to the surface's O. Its own record lists a doubt.", "r²SCAN+rVV10": -1.94, "HSE06-D3(BJ)": -2.0, "rev-vdW-DF2": -1.49, "RPBE": -0.53, "ωB97M-V": -1.88}, {"member": "Ti", "note": "O* + TiF₄ → O–TiF₃* + F*. The gas is bound as an adduct, by its Ti to the surface's O. Its own record lists a doubt.", "r²SCAN+rVV10": -2.5, "HSE06-D3(BJ)": -2.57, "rev-vdW-DF2": -1.93, "RPBE": -0.82, "ωB97M-V": -2.37}], "agreement": {"margin": 0.03, "all methods but RPBE": {"on_each_member's_sign": {"agree": 5, "disagree": 0}, "on_each_pair's_order": {"agree": 9, "disagree": 1}}, "all methods": {"on_each_member's_sign": {"agree": 4, "disagree": 1}, "on_each_pair's_order": {"agree": 9, "disagree": 1}}, "HSE06-D3(BJ) against r²SCAN+rVV10": {"on_each_member's_sign": {"agree": 5, "disagree": 0}, "on_each_pair's_order": {"agree": 9, "disagree": 0, "too_close_to_tell": 1}, "mean_difference": 0.006, "mean_absolute_difference_as_percent_of_the_mean_size": 3.4, "mean_absolute_difference_in_changes_between_members_as_percent_of_their_mean_size": 8.4}, "rev-vdW-DF2 against r²SCAN+rVV10": {"on_each_member's_sign": {"agree": 5, "disagree": 0}, "on_each_pair's_order": {"agree": 9, "disagree": 0, "too_close_to_tell": 1}, "mean_difference": 0.362, "mean_absolute_difference_as_percent_of_the_mean_size": 21.0, "mean_absolute_difference_in_changes_between_members_as_percent_of_their_mean_size": 20.8}, "ωB97M-V against r²SCAN+rVV10": {"on_each_member's_sign": {"agree": 5, "disagree": 0}, "on_each_pair's_order": {"agree": 9, "disagree": 0, "too_close_to_tell": 1}, "mean_difference": 0.12, "mean_absolute_difference_as_percent_of_the_mean_size": 7.0, "mean_absolute_difference_in_changes_between_members_as_percent_of_their_mean_size": 10.8}, "RPBE against r²SCAN+rVV10": {"on_each_member's_sign": {"agree": 4, "disagree": 1}, "on_each_pair's_order": {"agree": 9, "disagree": 0, "too_close_to_tell": 1}, "mean_difference": 1.19, "mean_absolute_difference_as_percent_of_the_mean_size": 68.9, "mean_absolute_difference_in_changes_between_members_as_percent_of_their_mean_size": 51.3}}}, {"quantity": "the reaction energy, in eV", "methods_and_checks": ["A model of a step in thermal atomic layer etching. Materials and reagents are varied systematically, so this pair needn't be a known or workable etch. A star marks what is bound to the surface. Each gas is the one written molecule, though some would condense or form dimers, as those of Al and Ga do strongly. Plane-wave PAW DFT on slabs in the DFT code, with no zero-point terms. A learned potential proposed the structures, r²SCAN+rVV10 converged them, and any other method is a single point on those. This sort of step hasn't been checked against measurements on surfaces. RPBE has no dispersion term, so can put a state that dispersion binds, as it does a large adsorbed molecule, far too high. The methods' agreement is therefore also counted without it. A search with twice the effort and another seed led DFT to a highest saddle or a product over 0.1 eV lower in 8 of 28 repeated cases (by up to 1.19 eV), and to another sort of outcome in 3. On bare oxides alone, it found a lower one in 4 of 7. Products in which the halogen has also taken the site of one of the surface's O weren't sought, so the series leave out the few that turned up. "], "members": [{"member": "C", "note": "O* + CF₄ → O–CF₃* + F*.", "r²SCAN+rVV10": -0.64, "HSE06-D3(BJ)": -0.52, "rev-vdW-DF2": -0.47, "RPBE": 0.08, "ωB97M-V": -0.59}, {"member": "Ge", "note": "O* + GeF₄ → O–GeF₃* + F*. It's to the product of this one path. Its own record lists a doubt.", "r²SCAN+rVV10": -0.21, "HSE06-D3(BJ)": -0.31, "rev-vdW-DF2": -0.05, "RPBE": 0.49, "ωB97M-V": -0.14}, {"member": "S", "note": "O* + SF₄ → O–SF₃* + F*. It's to the lowest product that was found, and not the path's own.", "r²SCAN+rVV10": -1.14, "HSE06-D3(BJ)": -1.1, "rev-vdW-DF2": -0.93, "RPBE": -0.27, "ωB97M-V": -1.05}, {"member": "Si", "note": "O* + SiF₄ → O–SiF₃* + F*. In its lowest product the halogen has also taken the site of an O, so its value isn't this step's alone."}, {"member": "Ti", "note": "O* + TiF₄ → O–TiF₃* + F*. It's to the product of this one path. Its own record lists a doubt.", "r²SCAN+rVV10": -0.1, "HSE06-D3(BJ)": -0.23, "rev-vdW-DF2": 0.12, "RPBE": 0.75, "ωB97M-V": -0.02}], "agreement": {"margin": 0.03, "all methods but RPBE": {"on_each_member's_sign": {"agree": 3, "disagree": 1}, "on_each_pair's_order": {"agree": 6, "disagree": 0}}, "all methods": {"on_each_member's_sign": {"agree": 1, "disagree": 3}, "on_each_pair's_order": {"agree": 6, "disagree": 0}}, "HSE06-D3(BJ) against r²SCAN+rVV10": {"on_each_member's_sign": {"agree": 4, "disagree": 0}, "on_each_pair's_order": {"agree": 6, "disagree": 0}, "mean_difference": -0.0175, "mean_absolute_difference_as_percent_of_the_mean_size": 18.7, "mean_absolute_difference_in_changes_between_members_as_percent_of_their_mean_size": 25.1}, "rev-vdW-DF2 against r²SCAN+rVV10": {"on_each_member's_sign": {"agree": 3, "disagree": 1}, "on_each_pair's_order": {"agree": 6, "disagree": 0}, "mean_difference": 0.19, "mean_absolute_difference_as_percent_of_the_mean_size": 36.4, "mean_absolute_difference_in_changes_between_members_as_percent_of_their_mean_size": 6.2}, "ωB97M-V against r²SCAN+rVV10": {"on_each_member's_sign": {"agree": 3, "disagree": 0, "too_close_to_tell": 1}, "on_each_pair's_order": {"agree": 6, "disagree": 0}, "mean_difference": 0.0725, "mean_absolute_difference_as_percent_of_the_mean_size": 13.9, "mean_absolute_difference_in_changes_between_members_as_percent_of_their_mean_size": 3.7}, "RPBE against r²SCAN+rVV10": {"on_each_member's_sign": {"agree": 1, "disagree": 3}, "on_each_pair's_order": {"agree": 6, "disagree": 0}, "mean_difference": 0.785, "mean_absolute_difference_as_percent_of_the_mean_size": 150.2, "mean_absolute_difference_in_changes_between_members_as_percent_of_their_mean_size": 18.0}}}]}